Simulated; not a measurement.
{"material": "I4/mmm MoSi₂(001) on I4/mmm Ba₂ZnN₂(001)", "family": "metals on semiconductors and insulators", "design": {"substrate": "Ba2ZnN2", "film": "MoSi2", "fit": 1}, "method": "One abrupt interface between two stoichiometric slabs in vacuum, at 0 K, with the film strained to the substrate. Indices are on the axes of each space group's standard setting. Each crystal was relaxed beforehand in r²SCAN+rVV10 in VASP. The learned potential PET-MAD ranked its faces and endings, and with D3 chose the arrangement, and but for magnetic metals and some other magnets set the film's thinning and inner displacements and each slab's far face, which DFT holds as they are. r²SCAN+rVV10 in our DFT code (PAW, 480 eV, dipole correction) relaxed up to 6 Å on each side of the interface, and the same atoms of each slab alone, for up to three pairs of endings. The values are those of the pair with the highest work of separation less the cost of its two cuts, which is the potential's less what the bare slabs gain in DFT. Band edges are those of the unstrained bulk crystals in HSE06, plus any spin–orbit shift from r²SCAN in VASP, lined up by the atoms' potentials in each slab's middle, and followed to the interface along any field there.", "check_against_measurements": {"summary": "The barriers were compared with published measurements on 249 pairs, whatever face was measured and with a pair's two barriers related by its measured gap, and were 0.45 eV off for electrons and 0.53 for holes (root mean square), with the largest misses on wide gaps. Their differences between two substrates under one metal beat predicting none, though for electrons only narrowly without the gaps of over 5 eV, but those between two metals on one substrate didn't: they were 0.44 eV off against 0.38, though 70% of those measured at 0.2 eV or more had the right sign. The works were compared with those of 62 pairs, mostly from liquid drops on ceramics or glass and then raised by 28% (the median by which the solid metals' calculated surface energies exceed their liquids' measured surface tensions), and were 0.76 J/m² too high on average, most of all on nitrides, SiC and diamond, and their differences were worse than predicting none (1.04 against 0.54 J/m²). The dipole is unchecked. Where two metals' barriers were calculated to differ by 0.65 eV or more, the measured difference was typically a third of that, so a ranking of metals is the calculation's, and may not hold in real contacts. The 25 electron barriers that were calculated at 0.6 eV or less, with 1.5 eV or more for holes, were 0.5 eV too low on average. About a fifth of the library was added after this comparison: most of its magnets, ordered alloys and semimetals, every crystal of over 24 atoms, and those with Pr, Nd or a noble gas. Eleven electron barriers with those metals, seven of them Cr's, were then 0.77 eV off, or 0.43 without Cr on BN, which was 2.2 eV too low. Three more were stopped unfinished.", "properties": {"electron barrier": {"bar": "missed, with an error in a change of substrate of 0.63 eV, against a bar of 0.40 and 1.31 for predicting no change", "least_change_taken_as_resolved": "0.65 eV"}, "hole barrier": {"bar": "missed, with an error in a change of substrate of 0.80 eV, against a bar of 0.40 and 1.71 for predicting no change", "least_change_taken_as_resolved": "0.8 eV"}}, "failed": {"a barrier's change between two metals on one substrate": "an error of 0.44 eV, against a bar of 0.40 and 0.38 for predicting no change", "work of separation": "an error in a change of 1.04 J/m², against a bar of 0.45 and 0.54 for predicting no change"}}, "known_limit": "Against measurements of liquid metals on crystals with a gap, this method's works of separation did worse than predicting no change. They are those of ideal, clean faces, and can be many times the measured ones, above all on diamond, SiC and nitrides. Our DFT code often warns that a k-mesh, which is shifted off Γ, lacks the crystal's symmetry. For 107 bulk crystals with that warning, the HSE06 gaps were within 0.1 eV of VASP's. Its effect on the slabs is untested.", "warnings": ["Nothing tests how far the two crystals would react in time, or whether this interface could be grown. Other faces, endings or oxygen contents can give very different values."], "caution": "Some of these results are doubtful; see the notes after them.", "substrate": {"formula": "Ba2ZnN2", "space_group": "I4/mmm", "lattice_lengths_A": [4.146, 4.146, 12.914], "face": "(001)", "cells_in_the_ending": 1, "outer_planes_before_relaxing": "BaN, Zn at 2.0 Å", "on_the_relaxed_bare_face": "each element's outermost atom lies at a depth of 0.0 Å for Ba, 0.3 Å for N and 2.1 Å for Zn", "hse06_gap_eV": 1.18, "r2scan_rvv10_gap_without_spin_orbit_coupling_eV": 0.67, "spin_orbit_coupling_included": true, "bare_ionisation_energy_eV": 1.95, "bare_electron_affinity_eV": 0.77}, "film": {"formula": "MoSi2", "space_group": "I4/mmm", "lattice_lengths_A": [3.198, 3.198, 7.817], "face": "(001)", "cells_in_the_ending": 1, "outer_planes_before_relaxing": "Si, Mo at 1.3 Å, Si at 2.6 Å", "on_the_relaxed_bare_face": "each element's outermost atom lies at a depth of 0.0 Å for Si and 1.2 Å for Mo", "note": "The lattice lengths are the unstrained crystal's, and the bare levels the strained film's.", "bare_work_function_eV": 4.63}, "fit": "8 cells of MoSi₂(001) on 5 of Ba₂ZnN₂(001), with [1-10] along [2-10], in 85.9 Å² and 172 atoms; the film is strained by +2.5% and +2.5% in the plane and −0.4% along its normal", "values": {"electron_barrier_eV": 0.97, "hole_barrier_eV": 0.22, "work_of_separation_J_per_m2": 0.89, "shortest_distance_across_A": 3.26, "interface_dipole_eV": 2.89}, "standard_errors": {"electron_barrier_eV": 0.2, "hole_barrier_eV": 0.2, "interface_dipole_eV": 0.2}, "definitions": {"electron_barrier_eV": "The substrate's conduction edge less the Fermi level.", "hole_barrier_eV": "The Fermi level less the substrate's valence edge.", "work_of_separation_J_per_m2": "The energy to part the interface into two relaxed slabs, with the film still strained.", "shortest_distance_across_A": "The shortest distance between an atom of the substrate and one of the film.", "interface_dipole_eV": "How far joining raises the film's levels against the substrate's, from where a common vacuum level puts them.", "standard_errors": "Rough allowances for tied endings, a field in a slab, charge in r²SCAN's bands or a semimetal's gap on the k-mesh. They aren't statistical, and leave out the method's own error."}, "search": ["the learned potential PET-MAD, with D3's dispersion, relaxed 32 placings, and has a work of separation of 0.78 J/m² for this one", "Ba₂ZnN₂ ends, before relaxing and in one cell of its face, in BaN, Zn at 2.0 Å", "MoSi₂ ends, before relaxing and in one cell of its face, in Si, Mo at 1.3 Å, Si at 2.6 Å"], "other_endings": [], "bonding": "shortest distance across 3.26 Å (Si–Ba, the film's atom first); contacts within 1.17 times their covalent radii and 0.7 Å of both atoms' shortest: Si–Ba 12.8 per nm² at 3.26–3.78 Å, Mo–Ba 1.2 per nm² at 4.10 Å", "structure": {"cell_A": [[4.146, 8.292, 0.0], [-8.292, 4.146, 0.0], [0.0, 0.0, 50.4]], "symbols": "Ba N Zn N Ba Ba N Zn N Ba Ba N Zn N Ba Ba N Zn N Ba Ba N Zn N Ba Ba N Zn N Ba Ba N Zn N Ba Ba N Zn N Ba Ba N Zn N Ba Ba N Zn N Ba Ba N Zn N Ba Ba N Zn N Ba Ba N Zn N Ba Ba N Zn N Ba Ba N Zn N Ba Ba N Zn N Ba Ba N Zn N Ba Ba N Zn N Ba Ba N Zn N Ba Ba N Zn N Ba Si Mo Si Si Mo Si Si Mo Si Si Mo Si Si Mo Si Si Mo Si Si Mo Si Si Mo Si Si Mo Si Si Mo Si Si Mo Si Si Mo Si Si Mo Si Si Mo Si Si Mo Si Si Mo Si Si Mo Si Si Mo Si Si Mo Si Si Mo Si Si Mo Si Si Mo Si Si Mo Si Si Mo Si", "substrate_atoms": 100, "positions_from_the_learned_potential_A": [[-4.14, 4.14, 6.85], [-2.06, 6.22, 7.24], [-2.07, 6.22, 9.05], [-2.08, 6.22, 10.86], [-0.0, 8.29, 11.0], [-2.07, 6.22, 13.44], [-0.0, 8.29, 13.62], [-4.15, 4.15, 15.44], [-4.15, 4.15, 17.27], [-2.07, 6.22, 17.45], [-4.15, 4.15, 19.9], [-2.07, 6.22, 20.08], [-2.07, 6.22, 21.9], [-2.07, 6.22, 23.73], [-0.0, 8.29, 23.91], [-2.07, 6.24, 26.38], [-0.04, 8.21, 26.46], [-3.96, 4.22, 28.21], [0.18, 8.7, 30.03], [-1.57, 6.15, 30.57], [-4.14, 8.29, 6.85], [-2.06, 10.36, 7.24], [-2.07, 10.36, 9.05], [-2.08, 10.37, 10.86], [-4.15, 4.14, 11.0], [-2.07, 10.36, 13.44], [-4.15, 4.15, 13.62], [-4.15, 8.29, 15.44], [-4.15, 8.29, 17.27], [-2.07, 10.36, 17.45], [-4.15, 8.29, 19.9], [-2.07, 10.36, 20.08], [-2.07, 10.36, 21.9], [-2.07, 10.36, 23.73], [-4.15, 4.15, 23.91], [-2.07, 10.39, 26.39], [-4.3, 4.1, 26.43], [-4.05, 8.47, 28.23], [-3.34, 4.35, 29.86], [-1.86, 10.53, 30.54], [-8.28, 4.14, 6.85], [-6.21, 6.22, 7.24], [-6.22, 6.22, 9.05], [-6.22, 6.22, 10.86], [-4.15, 8.29, 11.0], [-6.22, 6.22, 13.44], [-4.15, 8.29, 13.62], [0.0, 0.0, 15.44], [0.0, 0.0, 17.27], [-6.22, 6.22, 17.45], [-8.29, 4.15, 19.9], [-6.22, 6.22, 20.08], [-6.22, 6.22, 21.9], [-6.22, 6.22, 23.73], [-4.15, 8.29, 23.91], [-6.19, 6.22, 26.38], [-4.19, 8.17, 26.44], [0.07, 0.21, 28.27], [-3.89, 9.07, 29.9], [-6.3, 6.78, 30.57], [0.01, 4.14, 6.85], [2.08, 6.22, 7.24], [2.08, 6.22, 9.05], [2.07, 6.22, 10.86], [4.14, 8.29, 11.0], [2.07, 6.22, 13.44], [4.15, 8.29, 13.62], [-0.0, 4.15, 15.44], [-0.0, 4.15, 17.27], [2.07, 6.22, 17.45], [0.0, 4.15, 19.9], [2.07, 6.22, 20.08], [2.07, 6.22, 21.9], [2.07, 6.22, 23.73], [4.15, 8.29, 23.91], [2.1, 6.25, 26.4], [4.07, 8.22, 26.47], [0.13, 4.29, 28.2], [0.26, 0.7, 29.98], [2.46, 6.56, 30.6], [0.01, 8.29, 6.85], [-2.06, 2.07, 7.24], [-2.07, 2.07, 9.05], [-2.08, 2.08, 10.86], [-0.0, 4.14, 11.0], [-2.07, 2.07, 13.44], [-0.0, 4.15, 13.62], [-0.0, 8.29, 15.44], [-0.0, 8.29, 17.27], [-2.07, 2.07, 17.45], [0.0, 8.29, 19.9], [-2.07, 2.07, 20.08], [-2.07, 2.07, 21.9], [-2.07, 2.07, 23.73], [-0.0, 4.15, 23.91], [-2.06, 2.09, 26.4], [-0.11, 4.06, 26.42], [0.06, 8.37, 28.27], [0.6, 4.75, 29.86], [-2.1, 2.15, 30.64], [-4.45, 2.83, 43.55], [-6.52, 3.87, 42.35], [-4.45, 2.83, 41.08], [-2.38, 1.8, 39.8], [-4.45, 2.83, 38.53], [-6.53, 3.86, 37.25], [-4.43, 2.83, 35.96], [-6.51, 3.85, 34.71], [-4.38, 2.84, 33.49], [-2.38, 6.98, 43.55], [-4.45, 8.01, 42.35], [-2.38, 6.98, 41.08], [-0.31, 5.94, 39.8], [-2.38, 6.98, 38.53], [-4.47, 8.02, 37.25], [-2.38, 6.99, 35.99], [-4.48, 8.01, 34.72], [-2.44, 7.04, 33.54], [0.73, 8.01, 43.55], [-1.34, 9.05, 42.35], [0.73, 8.01, 41.08], [2.8, 6.98, 39.8], [0.73, 8.01, 38.53], [-1.35, 9.06, 37.25], [0.73, 8.03, 35.96], [-1.36, 9.07, 34.7], [0.7, 8.06, 33.46], [-0.3, 0.76, 43.55], [-2.38, 1.8, 42.35], [-0.3, 0.76, 41.08], [-6.53, 3.87, 39.8], [-0.31, 0.76, 38.53], [-2.38, 1.8, 37.25], [-0.3, 0.74, 35.96], [-2.36, 1.79, 34.7], [-0.27, 0.72, 33.46], [-1.34, 3.87, 43.55], [-3.41, 4.9, 42.35], [-1.34, 3.87, 41.08], [0.73, 2.83, 39.8], [-1.34, 3.87, 38.53], [-3.41, 4.9, 37.25], [-1.32, 3.86, 35.95], [-3.38, 4.91, 34.72], [-1.27, 3.89, 33.46], [1.77, 4.9, 43.55], [-0.3, 5.94, 42.35], [1.77, 4.9, 41.08], [-4.45, 8.01, 39.8], [1.76, 4.9, 38.53], [-0.31, 5.94, 37.25], [1.75, 4.91, 35.96], [-0.31, 5.97, 34.7], [1.7, 4.87, 33.47], [-3.41, 10.09, 43.55], [2.8, 6.98, 42.35], [-3.41, 10.09, 41.08], [-1.34, 9.05, 39.8], [-3.42, 10.09, 38.53], [2.79, 6.98, 37.25], [-3.43, 10.09, 35.96], [2.79, 6.98, 34.69], [-3.48, 10.07, 33.48], [-5.48, 5.94, 43.55], [0.73, 2.83, 42.35], [-5.49, 5.94, 41.08], [-3.42, 4.9, 39.8], [-5.49, 5.94, 38.53], [0.73, 2.83, 37.25], [-5.48, 5.92, 35.98], [0.74, 2.81, 34.7], [-5.43, 5.87, 33.54]], "relaxed_positions_A": [[-4.14, 4.14, 6.85], [-2.06, 6.22, 7.24], [-2.07, 6.22, 9.05], [-2.08, 6.22, 10.86], [-0.0, 8.29, 11.0], [-2.07, 6.22, 13.44], [0.0, 8.29, 13.62], [-4.15, 4.15, 15.44], [-4.15, 4.15, 17.27], [-2.07, 6.22, 17.45], [-4.15, 4.15, 19.9], [-2.07, 6.22, 20.08], [-2.07, 6.22, 21.9], [-2.07, 6.22, 23.73], [0.0, 8.29, 23.91], [-2.07, 6.24, 26.39], [-0.02, 8.2, 26.47], [-4.0, 4.22, 28.25], [0.14, 8.71, 30.03], [-1.65, 6.19, 30.57], [-4.14, 8.29, 6.85], [-2.06, 10.36, 7.24], [-2.07, 10.36, 9.05], [-2.08, 10.37, 10.86], [-4.15, 4.14, 11.0], [-2.07, 10.36, 13.44], [-4.15, 4.15, 13.62], [-4.15, 8.29, 15.44], [-4.15, 8.29, 17.27], [-2.07, 10.36, 17.45], [-4.15, 8.29, 19.9], [-2.07, 10.36, 20.08], [-2.07, 10.36, 21.9], [-2.07, 10.36, 23.73], [-4.15, 4.15, 23.91], [-2.06, 10.39, 26.4], [-4.26, 4.1, 26.45], [-4.07, 8.45, 28.26], [-3.47, 4.37, 29.94], [-1.89, 10.5, 30.58], [-8.28, 4.14, 6.85], [-6.21, 6.22, 7.24], [-6.22, 6.22, 9.05], [-6.22, 6.22, 10.86], [-4.15, 8.29, 11.0], [-6.22, 6.22, 13.44], [-4.15, 8.29, 13.62], [0.0, 0.0, 15.44], [0.0, 0.0, 17.27], [-6.22, 6.22, 17.45], [-8.29, 4.15, 19.9], [-6.22, 6.22, 20.08], [-6.22, 6.22, 21.9], [-6.22, 6.22, 23.73], [-4.15, 8.29, 23.91], [-6.19, 6.23, 26.39], [-4.18, 8.18, 26.46], [0.08, 0.18, 28.27], [-3.95, 9.01, 29.94], [-6.32, 6.73, 30.58], [0.01, 4.14, 6.85], [2.08, 6.22, 7.24], [2.08, 6.22, 9.05], [2.07, 6.22, 10.86], [4.14, 8.29, 11.0], [2.07, 6.22, 13.44], [4.15, 8.29, 13.62], [0.0, 4.15, 15.44], [0.0, 4.15, 17.27], [2.07, 6.22, 17.45], [0.0, 4.15, 19.9], [2.07, 6.22, 20.08], [2.07, 6.22, 21.9], [2.07, 6.22, 23.73], [4.15, 8.29, 23.91], [2.09, 6.25, 26.42], [4.11, 8.2, 26.47], [0.11, 4.29, 28.23], [0.2, 0.68, 29.98], [2.4, 6.55, 30.63], [0.01, 8.29, 6.85], [-2.06, 2.07, 7.24], [-2.07, 2.07, 9.05], [-2.08, 2.08, 10.86], [-0.0, 4.14, 11.0], [-2.07, 2.07, 13.44], [0.0, 4.15, 13.62], [0.0, 8.29, 15.44], [0.0, 8.29, 17.27], [-2.07, 2.07, 17.45], [0.0, 8.29, 19.9], [-2.07, 2.07, 20.08], [-2.07, 2.07, 21.9], [-2.07, 2.07, 23.73], [0.0, 4.15, 23.91], [-2.06, 2.09, 26.41], [-0.09, 4.06, 26.44], [0.04, 8.37, 28.28], [0.52, 4.74, 29.91], [-2.12, 2.15, 30.67], [-4.44, 2.83, 43.62], [-6.51, 3.86, 42.42], [-4.44, 2.83, 41.15], [-2.37, 1.79, 39.87], [-4.44, 2.83, 38.6], [-6.52, 3.86, 37.31], [-4.43, 2.83, 36.03], [-6.5, 3.86, 34.76], [-4.41, 2.84, 33.58], [-2.36, 6.97, 43.62], [-4.44, 8.01, 42.42], [-2.37, 6.97, 41.15], [-0.3, 5.94, 39.87], [-2.37, 6.97, 38.6], [-4.45, 8.01, 37.31], [-2.37, 6.98, 36.05], [-4.46, 8.0, 34.77], [-2.4, 7.02, 33.63], [0.74, 8.01, 43.62], [-1.33, 9.05, 42.42], [0.74, 8.01, 41.15], [2.81, 6.97, 39.87], [0.74, 8.01, 38.6], [-1.33, 9.05, 37.31], [0.74, 8.02, 36.02], [-1.35, 9.06, 34.76], [0.72, 8.03, 33.55], [-0.29, 0.75, 43.62], [-2.37, 1.79, 42.42], [-0.29, 0.76, 41.15], [-6.52, 3.86, 39.87], [-0.3, 0.76, 38.6], [-2.37, 1.79, 37.31], [-0.3, 0.75, 36.02], [-2.37, 1.79, 34.75], [-0.29, 0.74, 33.56], [-1.33, 3.86, 43.62], [-3.4, 4.9, 42.42], [-1.33, 3.87, 41.15], [0.74, 2.83, 39.87], [-1.33, 3.86, 38.6], [-3.4, 4.9, 37.31], [-1.32, 3.86, 36.02], [-3.39, 4.91, 34.77], [-1.29, 3.9, 33.56], [1.78, 4.9, 43.62], [-0.29, 5.94, 42.42], [1.78, 4.9, 41.15], [-4.44, 8.01, 39.87], [1.78, 4.9, 38.6], [-0.3, 5.94, 37.31], [1.76, 4.9, 36.02], [-0.3, 5.95, 34.76], [1.75, 4.87, 33.57], [-3.4, 10.08, 43.62], [2.82, 6.97, 42.42], [-3.4, 10.08, 41.15], [-1.33, 9.05, 39.87], [-3.41, 10.08, 38.6], [2.81, 6.97, 37.31], [-3.42, 10.08, 36.03], [2.81, 6.97, 34.75], [-3.44, 10.07, 33.58], [-5.47, 5.94, 43.62], [0.74, 2.83, 42.42], [-5.48, 5.94, 41.15], [-3.41, 4.9, 39.87], [-5.48, 5.94, 38.6], [0.74, 2.83, 37.31], [-5.48, 5.93, 36.04], [0.74, 2.81, 34.75], [-5.44, 5.89, 33.62]], "largest_force_eV_per_A": 0.039}, "notes_on_the_results": {"warnings": ["Alone, the slab of Ba₂ZnN₂ has states deep in its gap, as a face that isn't fully reconstructed does. Its bare levels, the dipole and the work may therefore be far from a real surface's, and so may the line-up where the crystals hardly bond.", "The Fermi level has reached r²SCAN's own valence band, whose carriers hold it back, so the barriers are less sure. The edges are read just behind the relaxed atoms."]}, "run_times": ["structure search with the learned potential PET-MAD and D3 (172 atoms): 288 s on 16 vCPUs (AMD EPYC).", "r²SCAN+rVV10 potentials and edges of a bulk crystal in our DFT code (5 atoms): 5 s on 16 vCPUs (AMD EPYC).", "HSE06 band edges of a bulk crystal in our DFT code (5 atoms): 9 s on 16 vCPUs (Intel Xeon).", "r²SCAN+rVV10 relaxation of a slab in our DFT code, 2 runs (100 to 172 atoms): 963 to 1,718 s each on 16 vCPUs (AMD EPYC).", "r²SCAN+rVV10 single point of a slab in our DFT code (172 atoms): 584 s on 60 vCPUs (AMD EPYC).", "r²SCAN+rVV10 single point of a slab in our DFT code (100 atoms): 915 s on 16 vCPUs (AMD EPYC).", "r²SCAN+rVV10 relaxation of a slab in our DFT code (72 atoms): 77 s on 16 vCPUs (AMD EPYC).", "r²SCAN+rVV10 single point of a slab in our DFT code (72 atoms): 39 s on 16 vCPUs (AMD EPYC)."]}